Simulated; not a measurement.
{"property": "the binding of an adsorbed atom to a step, and its effect on the step's energy", "crystal": "fcc Cu", "terrace": "(111)", "step": "the A step (close-packed, with a square microfacet)", "guest": "N", "series": ["Adsorbed atoms at the A step (close-packed, with a square microfacet) on Cu(111), by the guest", "N adsorbed at steps, by the surface and its step"], "method": "Plane-wave PAW DFT in VASP 6.6.1, in r²SCAN+rVV10, PBEsol and RPBE, with the datasets N and Cu (made for PBE), a cutoff of 400 eV and 0.3 eV of first-order Methfessel–Paxton smearing, from which the energies are extrapolated to none. In rVV10, b is 11.95. PBEsol relaxed the atoms, keeping their symmetry, until no force passed 0.020 eV/Å, with rough real-space projectors and 8 k-points in the whole zone. Each method's energy is a single point on that structure, stretched to the method's own bulk lattice, on 21 k-points in PBEsol and as dense a mesh in the others. The runs have no spin. There is no spin–orbit, zero-point or thermal term. No reconstruction was tried, though some real faces and edges have one. The slab is a (557) vicinal face of 84 atoms, about 5 layers thick with its lowest 42 atoms held, whose terraces are 12.4 Å wide. It has one guest in each 7.6 Å along the steps. All sites share that cell and k-mesh, and the single points have a dipole correction.", "definitions": "The guest was relaxed from 4 hollow, bridge and top sites in the terrace's middle, and from 7 at the step: the hollows beside its edge or its foot, which is the lower terrace's first bare row, and the edge's bridges and tops. Of those starts, 3 were stopped after at most 15 steps, while still moving and over 0.5 eV above the lowest at the same place. Starts that ended alike are listed once, and one that slid to a repeat of a terrace's site nearer to a step is left out, though it can lie lower. Up to three sites at each place, within 0.15 eV of its lowest, then had each method's single point. No vibrations were calculated, so some sites may be saddles. Sites under the surface, at kinks or in place of a host's atom weren't tried, and may lie lower. The binding is the lowest energy in the terrace's middle less the lowest at the step, so a positive one means that the guest gathers at steps. The ratio of occupancies is the Boltzmann factor of that alone, for dilute guests in equilibrium. The change in the step's energy is for moving one guest from the terraces to each 7.6 Å of step. Distances are PBEsol's, with the edge and the terrace's plane taken at the unrelaxed sites, and neighbours' coordinates are along the step, across it towards the lower terrace, and up from the terrace. A change in the work function is from the clean slab's, is converged only to about 0.04 eV, and is left out where a run's density hadn't settled enough for that.", "known_errors": "This method missed our check against 30 observations of whether a guest gathers at steps, which asked it to beat always guessing steps. The sign of r²SCAN+rVV10's binding was right in 27 of the 29 that it was run on, and PBEsol's and RPBE's in 28 of 30, exactly as many as by that guess. Every wrong sign was that of a binding within about 0.06 eV of zero, and r²SCAN+rVV10's for Fe in Pt compared unlike magnetic states. The test is weak: only two of the observed guests stay on terraces, several were seen as rows and not as single atoms, and it doesn't test the binding's size. Those counts are for our usual k-mesh. On a denser one, r²SCAN+rVV10's binding of S on Cu(100) goes from just under zero to 0.02 eV, which makes that sign wrong too. The cell's size is the largest numerical error that we found. In PBEsol tests of guests on Cu, Mo and Ru, terraces about 1.5 times as wide moved the binding by 0.01 to 0.12 eV, which is 5 to 40% of those over 0.1 eV. From five to seven layers, that of Cu in Mo ranged from 0.30 to 0.35 eV. From five to eight, that of In in Cu fell from 0.13 to 0.09 eV, though on a denser k-mesh only from 0.11 to 0.10. Denser meshes moved four guests' bindings by at most 0.02 eV (17%), but that of S on a thinner slab of Cu(100) from 0.03 to 0.06 eV. For 40 guests on Cu and Ag that we chose for their sensitivity to the mesh, one 1.4 times as dense each way as our usual one moved the bindings by a median of 0.03 eV and by at most 0.05 eV, and those over 0.1 eV by 4 to 30%. On Al, a mesh 1.7 times as dense each way as our usual one moved them by up to 0.05 eV, which took that of Ag from 0.25 to 0.20 eV (20%). Relaxing in each method moved those of In and O on Cu, which have no spin, by under 0.01 eV (5%). In r²SCAN+rVV10 it lowered that of Mo in Cu, whose moment differs between methods, by 0.03 eV (19%). Randomly moved starts found no lower site in four cases.", "binding_to_the_step_eV": {"r²SCAN+rVV10": 0.71, "PBEsol": 0.69, "RPBE": 0.51}, "agreement": "The methods agree on its sign, and their range is 31% of their mean.", "lowest_at_the_step": {"r²SCAN+rVV10": "site 3", "PBEsol": "site 3", "RPBE": "site 3"}, "check_of_the_k_mesh": "On the relaxations' mesh, which is about 1.5 times as coarse each way, PBEsol's binding changes by -59 meV (9%), and its energies relative to the terrace by up to 59 meV.", "log10_of_the_ratio_of_the_best_step_site's_occupancy_to_the_best_terrace_site's": {"25 °C": {"r²SCAN+rVV10": 12.0, "PBEsol": 11.6, "RPBE": 8.7}, "200 °C": {"r²SCAN+rVV10": 7.6, "PBEsol": 7.3, "RPBE": 5.5}, "400 °C": {"r²SCAN+rVV10": 5.3, "PBEsol": 5.1, "RPBE": 3.8}}, "change_in_the_step's_energy_at_this_coverage_meV_per_ang": {"r²SCAN+rVV10": -94, "PBEsol": -91, "RPBE": -66}, "clean_step_energy_from_thicker_slabs_meV_per_ang": {"r²SCAN+rVV10": 132, "PBEsol": 125, "RPBE": 91}, "sites": [{"site": 1, "place": "on the terrace, in an fcc hollow", "nearest_atoms": "3 Cu of the terrace at 1.82 Å", "above_the_terrace's_plane_ang": 1.04, "energy_relative_to_the_lowest_on_the_terrace_eV": {"r²SCAN+rVV10": 0.0, "PBEsol": 0.0, "RPBE": 0.0}, "neighbours_from_the_guest_ang": ["Cu -1.33 -0.76 -0.99", "Cu 1.33 -0.76 -0.99", "Cu 0.00 1.53 -0.99", "Cu 0.00 -2.92 -1.07", "Cu -2.55 1.47 -1.10", "Cu 2.55 1.47 -1.10"]}, {"site": 2, "place": "on the terrace, in an hcp hollow", "nearest_atoms": "3 Cu of the terrace at 1.82 Å", "above_the_terrace's_plane_ang": 1.04, "energy_relative_to_the_lowest_on_the_terrace_eV": {"r²SCAN+rVV10": 0.11, "PBEsol": 0.11, "RPBE": 0.09}, "change_in_the_work_function_eV": {"PBEsol": 0.16}}, {"site": 3, "place": "at the step", "nearest_atoms": "2 Cu of the edge at 1.87 Å and 2 Cu of the foot at 1.92 Å", "beyond_the_edge_ang": 1.03, "above_the_edge_ang": -0.67, "energy_relative_to_the_lowest_on_the_terrace_eV": {"r²SCAN+rVV10": -0.71, "PBEsol": -0.69, "RPBE": -0.51}, "neighbours_from_the_guest_ang": ["Cu -1.33 -1.17 0.61", "Cu 1.33 -1.17 0.61", "Cu -1.29 0.53 -1.31", "Cu 1.29 0.53 -1.31", "Cu 0.00 -1.73 -1.46", "Cu 0.00 2.70 -1.44"]}, {"site": 4, "place": "at the step, in an hcp hollow", "nearest_atoms": "2 Cu of the edge at 1.80 Å and 1 Cu of the terrace at 1.83 Å", "beyond_the_edge_ang": -0.69, "above_the_edge_ang": 0.93, "energy_above_this_place's_lowest_in_the_relaxations_eV": {"PBEsol": 0.4}}, {"site": 5, "place": "at the step, in an fcc hollow", "nearest_atoms": "1 Cu of the edge at 1.81 Å and 2 Cu of the terrace at 1.83 Å", "beyond_the_edge_ang": -1.34, "above_the_edge_ang": 0.96, "energy_above_this_place's_lowest_in_the_relaxations_eV": {"PBEsol": 0.52}}, {"site": 6, "place": "at the step, in an hcp hollow", "nearest_atoms": "2 Cu of the terrace at 1.81 Å and 1 Cu of the foot at 1.84 Å", "beyond_the_edge_ang": 3.04, "above_the_edge_ang": -0.99, "energy_above_this_place's_lowest_in_the_relaxations_eV": {"PBEsol": 0.77}}], "clean_slab_in_PBEsol": {"work_function_eV": 4.79, "atom_of_the_terrace": {"neighbours_within_3.0_ang": 9, "filled_d_states'_centre_relative_to_the_Fermi_level_eV": -2.6}, "atom_of_the_foot": {"neighbours_within_3.0_ang": 10, "filled_d_states'_centre_relative_to_the_Fermi_level_eV": -2.67}, "atom_of_the_edge": {"neighbours_within_3.0_ang": 7, "filled_d_states'_centre_relative_to_the_Fermi_level_eV": -2.42}}, "bulk_lattices_ang": {"r²SCAN+rVV10": {"a": 3.571}, "PBEsol": {"a": 3.57}, "RPBE": {"a": 3.677}}, "run_times": ["r²SCAN+rVV10 fit of a bulk lattice, in VASP (1 atoms): 269 s on 16 vCPUs (AMD EPYC).", "PBEsol fit of a bulk lattice, in VASP (1 atoms): 50 s on 16 vCPUs (AMD EPYC).", "RPBE fit of a bulk lattice, in VASP (1 atoms): 55 s on 16 vCPUs (AMD EPYC).", "PBEsol relaxation of a slab, in VASP (28 atoms): 550 s on 16 vCPUs (AMD EPYC).", "PBEsol relaxation of a slab, in VASP, 8 runs (85 atoms): 1,098 to 2,376 s each on 32 vCPUs (AMD EPYC, Intel Xeon).", "PBEsol relaxation of a slab, in VASP, which ended unfinished, 5 runs (85 atoms): 1,605 to 2,313 s each on 32 vCPUs (AMD EPYC, Intel Xeon).", "PBEsol single point of a slab, in VASP, 5 runs (84 to 85 atoms): 830 to 1,362 s each on 32 vCPUs (AMD EPYC, Intel Xeon).", "r²SCAN+rVV10 single point of a slab, in VASP, 3 runs (85 atoms): 1,466 to 1,661 s each on 32 vCPUs (AMD EPYC).", "RPBE single point of a slab, in VASP, 3 runs (85 atoms): 1,275 to 2,123 s each on 32 vCPUs (AMD EPYC)."]}